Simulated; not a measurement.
{"series": "Wet etching by F⁻ with NH₄⁺, with 3 further water molecules: Si(SiH₃)–H, with H or F on the centre", "what_changes": "the number of F groups on the centre", "about": "These values are gathered from the members' own records, and the series may have further members that aren't given here. A pair of members is compared in the methods that have both. The methods disagree on it if two put it in opposite orders, each by more than any stated margin, and it's otherwise too close to tell if one is within that margin. Signs are counted likewise. A percentage is null where the mean size is within the margin. Agreement between methods doesn't show that they're right.", "quantities": [{"quantity": "the free-energy barrier at 25 °C, in kJ/mol, as the largest rise from the separate reactants, their complex or an intermediate", "methods_and_checks": ["Each cluster is a free molecule, whose name gives the bond that breaks after a dash, or as atoms 1 and 2 of its SMILES, and one step's rate isn't a film's etch rate. The functionals' values are def2-TZVPD single points by PySCF 2.15.1, in SMD water unless another continuum is named, on B3LYP-D4's structures, which a learned potential proposed, and with B3LYP-D4's vibrations. Any CCSD(T) is Psi4 1.11's DLPNO, with MP2's correction to the basis limit and ωB97M-V's solvation. The separate reactants are the cluster alone, and the etchant with its waters, each at 1 mol/L but for water, which is pure. Every method's barrier is along the path whose top is the lowest found by ωB97M-V, though it may start from a minimum beside that path, and every method's highest free energy is on that same path, which needn't be the lowest by the other methods. These calculations missed their check against measurements. ωB97M-V's barriers are 13 kJ/mol (17%) off on average for molecules in water, and order 49 of 53 clearly different pairs rightly, but its differences are about as far off as the measured ones are large. Against films' etch rates it's 27 kJ/mol (30%) off for Si, Ge and their compounds, and 44 (54%) too low for metals' oxides. It orders only 24 of 35 clear pairs of films rightly, and wrongly makes nitride faster than silica in dilute HF, and Ge slower than Si in H₂O₂.", "The etchant's parts start together, and the cost of bringing them together from a dilute bath is left out."], "members": [{"member": "SiH₂(SiH₃)–H", "note": "Associative. Its zero leaves out the coming together of F⁻ and NH₄⁺ from a dilute bath, whose free energy is −6 kJ/mol by ωB97M-V at 1 mol/L, from three waters round each.", "ωB97M-V": 104.0, "PBE0-D3(BJ)": 95.3, "r²SCAN-D4": 89.8, "LC-ωPBE-D3(BJ)": 110.6, "CCSD(T)": 112.0, "ωB97M-V in C-PCM": 96.1}, {"member": "Si(SiH₃)F₂–H", "note": "Associative. Its zero leaves out the coming together of F⁻ and NH₄⁺ from a dilute bath, whose free energy is −6 kJ/mol by ωB97M-V at 1 mol/L, from three waters round each.", "ωB97M-V": 89.6, "PBE0-D3(BJ)": 81.7, "r²SCAN-D4": 70.7, "LC-ωPBE-D3(BJ)": 88.4, "ωB97M-V in C-PCM": 93.4}]}, {"quantity": "the path's highest free energy above the separate reactants at 25 °C, in kJ/mol", "methods_and_checks": ["Each cluster is a free molecule, whose name gives the bond that breaks after a dash, or as atoms 1 and 2 of its SMILES, and one step's rate isn't a film's etch rate. The functionals' values are def2-TZVPD single points by PySCF 2.15.1, in SMD water unless another continuum is named, on B3LYP-D4's structures, which a learned potential proposed, and with B3LYP-D4's vibrations. Any CCSD(T) is Psi4 1.11's DLPNO, with MP2's correction to the basis limit and ωB97M-V's solvation. The separate reactants are the cluster alone, and the etchant with its waters, each at 1 mol/L but for water, which is pure. Every method's barrier is along the path whose top is the lowest found by ωB97M-V, though it may start from a minimum beside that path, and every method's highest free energy is on that same path, which needn't be the lowest by the other methods. These calculations missed their check against measurements. ωB97M-V's barriers are 13 kJ/mol (17%) off on average for molecules in water, and order 49 of 53 clearly different pairs rightly, but its differences are about as far off as the measured ones are large. Against films' etch rates it's 27 kJ/mol (30%) off for Si, Ge and their compounds, and 44 (54%) too low for metals' oxides. It orders only 24 of 35 clear pairs of films rightly, and wrongly makes nitride faster than silica in dilute HF, and Ge slower than Si in H₂O₂.", "The etchant's parts start together, and the cost of bringing them together from a dilute bath is left out."], "members": [{"member": "SiH₂(SiH₃)–H", "ωB97M-V": 104.0, "PBE0-D3(BJ)": 95.3, "r²SCAN-D4": 89.8, "LC-ωPBE-D3(BJ)": 110.6, "CCSD(T)": 112.0, "ωB97M-V in C-PCM": 96.1}, {"member": "Si(SiH₃)F₂–H", "ωB97M-V": 79.9, "PBE0-D3(BJ)": 75.4, "r²SCAN-D4": 62.0, "LC-ωPBE-D3(BJ)": 84.7, "ωB97M-V in C-PCM": 79.1}]}]}